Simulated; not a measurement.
{"property": "migration barrier, by several methods", "host": "SiGe", "host_structure": "ordered zinc-blende", "defect": "interstitial H", "charge": -1, "unpaired_electrons": 0, "definition": "The highest point of the lowest path that was found on which the guest can travel without end in at least one direction, counted from the defect's lowest form (a form is a relaxed local minimum), at a fixed charge and spin. As for diffusion in equilibrium, the path needn't pass through that form, though a guest that starts there has to get out of it first. The guest may take a host atom's site while that atom stays beside it (within 3.3 Å for the lowest form, unless the path has a lower one, and about 4.7 Å on the way, or 0.3 Å more in the larger cell). It leaves out the energy to form the defect, and any trapping at others. That path is r²SCAN's, for travel in all three dimensions. A rough first look in r²SCAN tried the charges +1 and −1. This one was taken as the lowest of those over part of the gap. It needn't be the stable one at a given Fermi level.", "in_every_method": "The structures are r²SCAN's, in fixed supercells on the host's r²SCAN lattice, and the other methods' values are at those. A method shares the doubts of those that it builds on. There is no zero-point, thermal or spin–orbit term, and the two functionals have no added dispersion term. The values are for supercells with no spin polarisation, and a state with opposite moments on two parts of the defect can be lower. A charged cell has a uniform background, and no correction, which would nearly cancel in a barrier.", "check_against_measurements": "The measured barriers were of guests and vacancies, mostly in silicon, all under 2.1 eV, and none of a halogen. RPA+ and CCSD(T) came no nearer than r²SCAN. The search can miss a lower form or path, which no later method would mend, and a measured barrier can include trapping or be along a harder direction.", "methods": [{"method": "r²SCAN", "program": "dft", "how": "Plane-wave PAW DFT, on the host's r²SCAN lattice, with the supercell fixed and all atoms free. Forms were relaxed from many starts and joined by climbing-image elastic bands, in r²SCAN at 420 eV, in 64 sites with 2×2×2 k-points. The search then went on from its low forms and hops in 216 sites with one mean-value k-point. In all it took 70 relaxations and 48 bands in r²SCAN. r²SCAN's barrier is from single points on the deciding structures, at 520 eV with 2×2×2 k-points. Those runs were made earlier, and aren't among the times below.", "known_error": "It missed 20 measured barriers in covalent semiconductors by 0.11 eV on average (at worst 0.75 too low).", "barrier_eV": 0.88}, {"method": "HSE06", "program": "dft", "how": "r²SCAN's value, plus the change from r²SCAN to HSE06 in self-consistent single points, in 64 sites at 520 eV with 2×2×2 k-points.", "known_error": "It missed 20 measured barriers in covalent semiconductors by 0.14 eV on average (at worst 0.76 too low).", "barrier_eV": 0.89}, {"method": "RPA+ on r²SCAN's orbitals", "program": "dft", "how": "r²SCAN's value, plus the change from r²SCAN to exact exchange with random-phase correlation and a local short-range correction, evaluated once on r²SCAN's orbitals. That is for the whole cell of 64 sites at 500 eV, without the cores' correlation, at the one k-point (½, ½, 0).", "known_error": "It missed 19 measured barriers in covalent semiconductors by 0.11 eV on average (at worst 0.78 too low). Another k-point moved its change by up to 0.24 eV in a test with a small gap, and by 0.03 or less in four others.", "barrier_eV": 0.89, "each_run_with_its_scf": ["18.6 minutes on 32 vCPUs, with 18 GiB", "15.3 minutes on 32 vCPUs, with 18 GiB"]}, {"method": "RPA+ on HSE06's orbitals", "program": "dft", "how": "HSE06's value, plus the change from HSE06 to exact exchange with random-phase correlation and a local short-range correction, evaluated once on HSE06's orbitals. That is for the whole cell of 64 sites at 500 eV, without the cores' correlation, at the one k-point (½, ½, 0).", "known_error": "It missed 20 measured barriers in covalent semiconductors by 0.11 eV on average (at worst 0.77 too low). Other k-points moved its change by up to 0.05 eV in five hops in Si and Ge.", "barrier_eV": 0.89, "each_run_with_its_scf": ["19.6 minutes on 32 vCPUs, with 23 GiB", "18.8 minutes on 32 vCPUs, with 23 GiB"]}, {"method": "CCSD(T) embedded in RPA+", "program": "dft", "how": "The value in RPA+ on HSE06's orbitals, plus the change when coupled cluster with singles, doubles and perturbative triples replaces it for 56 electrons on and around 1 H, 3 Si and 3 Ge, in the same cell and at the same k-point. It keeps about 8 to 11 virtual natural orbitals for each occupied one, with an MP2 correction for more. The rest of the crystal stays in RPA+.", "known_error": "It missed 20 measured barriers in covalent semiconductors by 0.11 eV on average (at worst 0.73 too low). A larger region or more virtual orbitals moved it by up to 0.03 eV in five simple closed-shell hops.", "doubts": ["Some of these results are doubtful; see the notes after them."], "barrier_eV": 0.8, "each_run_with_its_scf_and_rpa": ["54.0 minutes on 32 vCPUs, with 38 GiB", "44.1 minutes on 32 vCPUs, with 39 GiB"], "notes_on_the_results": {"doubts": ["The region's orbitals weren't clearly set apart from the rest in both structures, so the two regions may not be alike.", "The program warned of embedding_orbital_count_uncertain, as given below."]}}], "warnings_in_those_runs": {"correlation_precision": "With these settings, the correlated method runs partly below double precision.", "embedding_orbital_count_uncertain": "The ccsd_t region doesn't have a well-defined number of occupied orbitals, so its energy can jump between runs."}, "structures": {"about": "r²SCAN's places in the smaller cell, in Å, of the atoms near the change, at the minimum and then at the saddle, where like atoms are paired by nearness. The saddle needn't lie beside the minimum, so the arrows needn't show a single hop, and an atom's periodic image may be nearer to the guest than the place that is shown. A star marks CCSD(T)'s region.", "unit_cell_ang": [[5.545, 0.0, 0.0], [0.0, 5.545, 0.0], [0.0, 0.0, 5.545]], "supercell_ang": [[0.0, 0.0, 11.09], [11.09, 0.0, 0.0], [0.0, 11.09, 0.0]], "atoms": ["H* 0.00 0.00 0.00 → 1.04 0.67 -0.66", "Si* -0.93 0.93 -0.93 → -1.16 1.20 -1.20", "Ge* 0.22 2.66 0.22 → 0.18 2.59 0.19", "Ge* 2.95 -0.18 0.18 → 2.96 -0.19 0.19", "Ge* 0.22 -0.22 -2.66 → 0.18 -0.19 -2.59", "Si* 1.57 1.22 1.57 → 1.58 1.20 1.54", "Si* 1.57 -1.57 -1.22 → 1.57 -1.54 -1.20", "Si -1.22 -1.57 1.57 → -1.20 -1.57 1.57", "Ge -2.67 -0.22 0.22 → -2.57 -0.18 0.18", "Ge 0.18 -2.95 0.18 → 0.20 -2.95 0.18", "Ge 0.18 -0.18 2.95 → 0.20 -0.18 2.95"]}, "run_times": ["r²SCAN single point, in the DFT code, 2 runs (65 atoms): 19 to 20 s each on 16 vCPUs (AMD EPYC).", "HSE06 single point, in the DFT code, 2 runs (65 atoms): 121 to 123 s each on 16 vCPUs (AMD EPYC).", "RPA+ single point on r²SCAN's orbitals, in the DFT code, 2 runs (65 atoms): 919 to 1,119 s each on 32 vCPUs (AMD EPYC).", "RPA+ single point on HSE06's orbitals, in the DFT code, 2 runs (65 atoms): 1,129 to 1,179 s each on 32 vCPUs (AMD EPYC).", "CCSD(T) within RPA+ single point on HSE06's orbitals, in the DFT code, 2 runs (65 atoms): 2,646 to 3,241 s each on 32 vCPUs (AMD EPYC)."]}